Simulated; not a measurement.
{"material": "Cmce Ba₅Sb₄(100) on Fm-3m CdO(100)", "family": "junctions of semiconductors and insulators", "design": {"substrate": "CdO", "film": "Ba5Sb4", "fit": 1}, "method": "One abrupt interface between two stoichiometric slabs in vacuum, at 0 K, with the film strained to the substrate. Indices are on the axes of each space group's standard setting. Each crystal was relaxed beforehand in r²SCAN+rVV10 in VASP. The learned potential PET-MAD ranked its faces and endings, and with D3 chose the arrangement, and but for magnetic metals and some other magnets set the film's thinning and inner displacements and each slab's far face, which DFT holds as they are. r²SCAN+rVV10 in our DFT code (PAW, 480 eV, dipole correction) relaxed up to 6 Å on each side of the interface, and the same atoms of each slab alone, for up to three pairs of endings. The values are those of the pair with the highest work of separation less the cost of its two cuts, which is the potential's less what the bare slabs gain in DFT. Band edges are those of the unstrained bulk crystals in HSE06, plus any spin–orbit shift from r²SCAN in VASP, lined up by the atoms' potentials in each slab's middle, and followed to the interface along any field there.", "check_against_measurements": {"summary": "The valence offsets were compared with published measurements on 103 pairs, whatever face was measured, and the conduction offsets on 40, many of them derived from measured gaps. They were 0.91 and 0.93 eV off (root mean square). Half of the valence offsets were within 0.38 eV, but 19 missed by over 1 eV, and the worst by 3.9 eV. Sorted afterwards, those with a face that is said to be made neutral by a partly filled plane, or with a warning of a field, did no better than predicting no change, and those with a gap of over 6 eV were about 1.2 eV off. The work and the dipole are unchecked. About a fifth of the library was added after this comparison: most of its magnets, ordered alloys and semimetals, every crystal of over 24 atoms, and those with Pr, Nd or a noble gas.", "properties": {"valence offset": {"bar": "missed, with a mean error in a change of 0.92 eV, against a bar of 0.35 and 1.76 for predicting no change", "least_change_taken_as_resolved": "0.95 eV"}, "conduction offset": {"bar": "missed, with a mean error in a change of 0.70 eV, against a bar of 0.35 and 1.42 for predicting no change", "least_change_taken_as_resolved": "0.95 eV"}}}, "known_limit": "Our DFT code often warns that a k-mesh, which is shifted off Γ, lacks the crystal's symmetry. For 107 bulk crystals with that warning, the HSE06 gaps were within 0.1 eV of VASP's. Its effect on the slabs is untested.", "warnings": ["Nothing tests how far the two crystals would react in time, or whether this interface could be grown. Other faces, endings or oxygen contents can give very different values."], "caution": "Some of these results are doubtful; see the notes after them.", "substrate": {"formula": "CdO", "space_group": "Fm-3m", "lattice_lengths_A": [4.706, 4.706, 4.706], "face": "(100)", "cells_in_the_ending": 1, "outer_planes_before_relaxing": "CdO, CdO at 2.4 Å", "on_the_relaxed_bare_face": "each element's outermost atom lies at a depth of 0.0 Å for O and 0.0 Å for Cd", "hse06_gap_eV": 0.88, "r2scan_rvv10_gap_without_spin_orbit_coupling_eV": 0.06, "spin_orbit_coupling_included": true, "bare_ionisation_energy_eV": 5.72, "bare_electron_affinity_eV": 4.84}, "film": {"formula": "Ba5Sb4", "space_group": "Cmce", "lattice_lengths_A": [17.812, 9.064, 9.107], "face": "(100)", "cells_in_the_ending": 1, "outer_planes_before_relaxing": "Sb₂, Ba₄ at 0.9 Å", "on_the_relaxed_bare_face": "each element's outermost atom lies at a depth of 0.0 Å for Sb and 0.8 Å for Ba", "note": "The lattice lengths are the unstrained crystal's, and the bare levels the strained film's.", "hse06_gap_eV": 0.71, "r2scan_rvv10_gap_without_spin_orbit_coupling_eV": 0.46, "spin_orbit_coupling_included": true, "bare_ionisation_energy_eV": 4.53, "bare_electron_affinity_eV": 3.82}, "fit": "1 cell of Ba₅Sb₄(100) on 8 of CdO(100), with [001] along [001], in 88.6 Å² and 214 atoms; the film is strained by +3.8% and +3.4% in the plane and −1.7% along its normal", "values": {"valence_offset_eV": 1.35, "conduction_offset_eV": 1.19, "work_of_separation_J_per_m2": 1.05, "shortest_distance_across_A": 2.18, "interface_dipole_eV": 0.17, "alignment": "a broken gap (type III), with the lower conduction edge in CdO and the higher valence edge in Ba₅Sb₄"}, "standard_errors": {"valence_offset_eV": 0.2, "conduction_offset_eV": 0.2, "interface_dipole_eV": 0.2}, "definitions": {"valence_offset_eV": "The film's valence edge less the substrate's.", "conduction_offset_eV": "The film's conduction edge less the substrate's.", "work_of_separation_J_per_m2": "The energy to part the interface into two relaxed slabs, with the film still strained.", "shortest_distance_across_A": "The shortest distance between an atom of the substrate and one of the film.", "interface_dipole_eV": "How far joining raises the film's levels against the substrate's, from where a common vacuum level puts them.", "standard_errors": "Rough allowances for tied endings, a field in a slab, charge in r²SCAN's bands or a semimetal's gap on the k-mesh. They aren't statistical, and leave out the method's own error."}, "search": ["the learned potential PET-MAD, with D3's dispersion, relaxed 32 placings, and has a work of separation of 1.02 J/m² for this one", "CdO ends, before relaxing and in one cell of its face, in CdO, CdO at 2.4 Å", "Ba₅Sb₄ ends, before relaxing and in one cell of its face, in Sb₂, Ba₄ at 0.9 Å"], "other_endings": [], "bonding": "shortest distance across 2.18 Å (Sb–O, the film's atom first); contacts within 1.17 times their covalent radii and 0.7 Å of both atoms' shortest: Sb–O 1.1 per nm² at 2.18 Å, Ba–O 9.0 per nm² at 2.73–2.90 Å, Sb–Cd 2.3 per nm² at 3.06–3.07 Å, Ba–Cd 9.0 per nm² at 3.30–3.43 Å", "structure": {"cell_A": [[6.655, 6.655, 0.0], [-6.655, 6.655, 0.0], [0.0, 0.0, 60.48]], "symbols": "Cd O Cd O Cd O Cd O Cd O Cd O Cd O Cd O Cd O Cd O Cd O Cd O Cd O Cd O Cd O Cd O Cd O Cd O Cd O Cd O Cd O Cd O Cd O Cd O Cd O Cd O Cd O Cd O Cd O Cd O Cd O Cd O Cd O Cd O Cd O Cd O Cd O Cd O Cd O Cd O Cd O Cd O Cd O Cd O Cd O Cd O Cd O Cd O Cd O Cd O Cd O Cd O Cd O Cd O Cd O Cd O Cd O Cd O Cd O Cd O Cd O Cd O Cd O Cd O Cd O Cd O Cd O Cd O Cd O Cd O Cd O Cd O Cd O Cd O Cd O Cd O Cd O Cd O Cd O Cd O Sb Sb Ba Ba Ba Ba Ba Ba Sb Sb Sb Sb Ba Ba Ba Ba Sb Sb Sb Sb Ba Ba Ba Ba Ba Ba Sb Sb Sb Sb Ba Ba Ba Ba Sb Sb Sb Sb Ba Ba Ba Ba Ba Ba Sb Sb Sb Sb Ba Ba Ba Ba Sb Sb", "substrate_atoms": 160, "positions_from_the_learned_potential_A": [[-1.66, 4.99, 6.61], [3.33, 9.98, 6.61], [3.32, 9.98, 8.94], [-1.67, 4.99, 8.95], [-1.66, 4.99, 11.28], [-3.33, 3.33, 11.28], [-3.33, 3.33, 13.63], [-1.66, 4.99, 13.63], [-1.66, 4.99, 15.98], [-3.33, 3.33, 15.98], [-3.33, 3.33, 18.34], [-1.66, 4.99, 18.34], [-1.66, 4.99, 20.69], [-3.33, 3.33, 20.69], [-3.33, 3.33, 23.04], [-1.66, 4.99, 23.04], [-1.66, 5.03, 25.37], [-3.28, 3.32, 25.46], [-3.23, 3.37, 27.72], [-1.67, 5.11, 27.88], [-1.66, 8.32, 6.61], [-3.33, 6.65, 6.61], [-3.33, 6.65, 8.94], [-1.67, 8.32, 8.95], [-1.66, 8.32, 11.28], [-3.33, 6.65, 11.28], [-3.33, 6.65, 13.63], [-1.66, 8.32, 13.63], [-1.66, 8.32, 15.98], [-3.33, 6.65, 15.98], [-3.33, 6.65, 18.34], [-1.66, 8.32, 18.34], [-1.66, 8.32, 20.69], [-3.33, 6.65, 20.69], [-3.33, 6.65, 23.04], [-1.66, 8.32, 23.04], [-1.66, 8.32, 25.31], [-3.32, 6.7, 25.45], [-3.37, 6.76, 27.7], [-1.67, 8.28, 28.44], [-4.99, 8.32, 6.61], [-0.0, 13.31, 6.61], [6.65, 6.65, 8.94], [1.66, 1.66, 8.95], [1.66, 1.66, 11.28], [0.0, 0.0, 11.28], [0.0, 0.0, 13.63], [1.66, 1.66, 13.63], [1.66, 1.66, 15.98], [0.0, 0.0, 15.98], [0.0, 0.0, 18.34], [1.66, 1.66, 18.34], [1.66, 1.66, 20.69], [0.0, 0.0, 20.69], [0.0, 0.0, 23.04], [1.66, 1.66, 23.04], [1.62, 1.66, 25.37], [6.61, 6.66, 25.46], [6.55, 6.62, 27.72], [1.53, 1.68, 27.9], [1.66, 4.99, 6.61], [-0.0, 3.33, 6.61], [-0.0, 3.33, 8.94], [1.66, 4.99, 8.95], [1.66, 4.99, 11.28], [0.0, 3.33, 11.28], [0.0, 3.33, 13.63], [1.66, 4.99, 13.63], [1.66, 4.99, 15.98], [0.0, 3.33, 15.98], [0.0, 3.33, 18.34], [1.66, 4.99, 18.34], [1.66, 4.99, 20.69], [0.0, 3.33, 20.69], [0.0, 3.33, 23.04], [1.66, 4.99, 23.04], [1.67, 4.99, 25.31], [-0.04, 3.32, 25.46], [-0.11, 3.37, 27.72], [1.67, 5.01, 27.59], [1.66, 8.32, 6.61], [-0.0, 6.65, 6.61], [-0.0, 6.65, 8.94], [1.66, 8.32, 8.95], [1.66, 8.32, 11.28], [0.0, 6.65, 11.28], [0.0, 6.65, 13.63], [1.66, 8.32, 13.63], [1.66, 8.32, 15.98], [0.0, 6.65, 15.98], [0.0, 6.65, 18.34], [1.66, 8.32, 18.34], [1.66, 8.32, 20.69], [0.0, 6.65, 20.69], [0.0, 6.65, 23.04], [1.66, 8.32, 23.04], [1.71, 8.32, 25.37], [-0.01, 6.7, 25.46], [0.04, 6.76, 27.71], [1.8, 8.33, 27.9], [1.66, 11.64, 6.61], [-0.0, 9.98, 6.61], [-0.0, 9.98, 8.94], [1.66, 11.64, 8.95], [1.66, 11.65, 11.28], [-0.0, 9.98, 11.28], [-0.0, 9.98, 13.63], [1.66, 11.65, 13.63], [1.66, 11.65, 15.98], [-0.0, 9.98, 15.98], [-0.0, 9.98, 18.34], [1.66, 11.65, 18.34], [1.66, 11.65, 20.69], [-0.0, 9.98, 20.69], [-0.0, 9.98, 23.04], [1.66, 11.65, 23.04], [1.66, 11.64, 25.31], [-0.01, 9.94, 25.47], [0.04, 9.88, 27.73], [-4.98, 5.01, 27.59], [-1.66, 11.64, 6.61], [-3.33, 9.98, 6.61], [3.32, 3.33, 8.94], [4.99, 4.99, 8.95], [-1.66, 11.65, 11.28], [3.33, 3.33, 11.28], [3.33, 3.33, 13.63], [-1.66, 11.65, 13.63], [-1.66, 11.65, 15.98], [3.33, 3.33, 15.98], [3.33, 3.33, 18.34], [-1.66, 11.65, 18.34], [-1.66, 11.65, 20.69], [3.33, 3.33, 20.69], [3.33, 3.33, 23.04], [-1.66, 11.65, 23.04], [-1.66, 11.6, 25.37], [-3.32, 9.94, 25.47], [-3.37, 9.88, 27.73], [-1.67, 11.49, 27.91], [4.99, 8.32, 6.61], [3.33, 6.65, 6.61], [3.32, 6.65, 8.94], [4.99, 8.32, 8.95], [4.99, 8.32, 11.28], [3.33, 6.65, 11.28], [3.33, 6.65, 13.63], [4.99, 8.32, 13.63], [4.99, 8.32, 15.98], [3.33, 6.65, 15.98], [3.33, 6.65, 18.34], [4.99, 8.32, 18.34], [4.99, 8.32, 20.69], [3.33, 6.65, 20.69], [3.33, 6.65, 23.04], [4.99, 8.32, 23.04], [-1.66, 1.66, 25.31], [3.38, 6.66, 25.46], [3.43, 6.62, 27.72], [4.99, 8.31, 28.42], [-5.0, 5.02, 53.87], [1.66, 5.02, 53.87], [-1.67, 10.86, 53.01], [2.47, 8.34, 53.01], [-1.67, 5.83, 53.01], [0.86, 1.69, 53.01], [-4.99, 5.01, 50.46], [1.66, 5.02, 50.46], [-0.2, 8.34, 50.58], [-3.12, 8.35, 50.58], [-1.67, 3.15, 50.58], [4.99, 6.88, 50.58], [-1.63, 6.12, 47.97], [0.56, 1.64, 47.97], [-1.7, 10.57, 47.97], [2.77, 8.38, 47.97], [-4.99, 5.01, 47.04], [1.66, 5.01, 47.05], [-1.66, 1.69, 45.25], [-1.66, 8.34, 45.24], [1.63, 7.24, 44.32], [-0.56, 11.71, 44.32], [1.71, 2.79, 44.32], [-2.77, 4.97, 44.32], [-1.66, 1.68, 41.77], [-1.66, 8.34, 41.77], [3.14, 5.03, 41.77], [0.19, 5.0, 41.77], [-5.0, 6.48, 41.77], [1.67, 10.2, 41.77], [1.7, 2.79, 39.22], [-2.77, 4.97, 39.22], [1.63, 7.24, 39.22], [-0.56, 11.71, 39.22], [-1.66, 1.69, 38.29], [-1.66, 8.34, 38.3], [-4.99, 5.02, 36.5], [1.67, 5.02, 36.49], [-1.7, 10.57, 35.57], [2.77, 8.39, 35.57], [-1.62, 6.12, 35.57], [0.56, 1.64, 35.57], [-4.98, 5.01, 33.18], [1.64, 5.02, 33.18], [-0.17, 8.34, 32.99], [-3.15, 8.35, 32.99], [-1.66, 3.17, 32.99], [5.0, 6.85, 32.99], [-1.67, 6.1, 30.48], [0.64, 1.67, 30.51], [-1.67, 10.66, 30.52], [2.7, 8.33, 30.51], [1.66, 11.64, 29.83], [1.66, 5.0, 29.83]], "relaxed_positions_A": [[-1.66, 4.99, 6.61], [3.33, 9.98, 6.61], [3.32, 9.98, 8.94], [-1.67, 4.99, 8.95], [-1.66, 4.99, 11.28], [-3.33, 3.33, 11.28], [-3.33, 3.33, 13.63], [-1.66, 4.99, 13.63], [-1.66, 4.99, 15.98], [-3.33, 3.33, 15.98], [-3.33, 3.33, 18.34], [-1.66, 4.99, 18.34], [-1.66, 4.99, 20.69], [-3.33, 3.33, 20.69], [-3.33, 3.33, 23.04], [-1.66, 4.99, 23.04], [-1.67, 5.04, 25.4], [-3.31, 3.35, 25.44], [-3.2, 3.39, 27.71], [-1.76, 5.16, 27.87], [-1.66, 8.32, 6.61], [-3.33, 6.65, 6.61], [-3.33, 6.65, 8.94], [-1.67, 8.32, 8.95], [-1.66, 8.32, 11.28], [-3.33, 6.65, 11.28], [-3.33, 6.65, 13.63], [-1.66, 8.32, 13.63], [-1.66, 8.32, 15.98], [-3.33, 6.65, 15.98], [-3.33, 6.65, 18.34], [-1.66, 8.32, 18.34], [-1.66, 8.32, 20.69], [-3.33, 6.65, 20.69], [-3.33, 6.65, 23.04], [-1.66, 8.32, 23.04], [-1.69, 8.34, 25.31], [-3.35, 6.68, 25.47], [-3.35, 6.81, 27.75], [-1.37, 8.2, 28.75], [-4.99, 8.32, 6.61], [-0.0, 13.31, 6.61], [6.65, 6.65, 8.94], [1.66, 1.66, 8.95], [1.66, 1.66, 11.28], [0.0, 0.0, 11.28], [0.0, 0.0, 13.63], [1.66, 1.66, 13.63], [1.66, 1.66, 15.98], [0.0, 0.0, 15.98], [0.0, 0.0, 18.34], [1.66, 1.66, 18.34], [1.66, 1.66, 20.69], [0.0, 0.0, 20.69], [0.0, 0.0, 23.04], [1.66, 1.66, 23.04], [1.61, 1.66, 25.41], [6.61, 6.64, 25.48], [6.46, 6.64, 27.76], [1.57, 1.61, 27.86], [1.66, 4.99, 6.61], [-0.0, 3.33, 6.61], [-0.0, 3.33, 8.94], [1.66, 4.99, 8.95], [1.66, 4.99, 11.28], [0.0, 3.33, 11.28], [0.0, 3.33, 13.63], [1.66, 4.99, 13.63], [1.66, 4.99, 15.98], [0.0, 3.33, 15.98], [0.0, 3.33, 18.34], [1.66, 4.99, 18.34], [1.66, 4.99, 20.69], [0.0, 3.33, 20.69], [0.0, 3.33, 23.04], [1.66, 4.99, 23.04], [1.63, 4.98, 25.19], [-0.13, 3.25, 25.42], [-0.11, 3.43, 27.73], [1.42, 5.0, 27.26], [1.66, 8.32, 6.61], [-0.0, 6.65, 6.61], [-0.0, 6.65, 8.94], [1.66, 8.32, 8.95], [1.66, 8.32, 11.28], [0.0, 6.65, 11.28], [0.0, 6.65, 13.63], [1.66, 8.32, 13.63], [1.66, 8.32, 15.98], [0.0, 6.65, 15.98], [0.0, 6.65, 18.34], [1.66, 8.32, 18.34], [1.66, 8.32, 20.69], [0.0, 6.65, 20.69], [0.0, 6.65, 23.04], [1.66, 8.32, 23.04], [1.71, 8.32, 25.4], [-0.08, 6.79, 25.42], [0.08, 6.72, 27.71], [1.93, 8.36, 27.88], [1.66, 11.64, 6.61], [-0.0, 9.98, 6.61], [-0.0, 9.98, 8.94], [1.66, 11.64, 8.95], [1.66, 11.65, 11.28], [0.0, 9.98, 11.28], [0.0, 9.98, 13.63], [1.66, 11.65, 13.63], [1.66, 11.65, 15.98], [0.0, 9.98, 15.98], [0.0, 9.98, 18.34], [1.66, 11.65, 18.34], [1.66, 11.65, 20.69], [0.0, 9.98, 20.69], [0.0, 9.98, 23.04], [1.66, 11.65, 23.04], [1.65, 11.66, 25.37], [0.02, 9.95, 25.45], [0.04, 9.82, 27.71], [-5.06, 4.97, 27.75], [-1.66, 11.64, 6.61], [-3.33, 9.98, 6.61], [3.32, 3.33, 8.94], [4.99, 4.99, 8.95], [-1.66, 11.65, 11.28], [3.33, 3.33, 11.28], [3.33, 3.33, 13.63], [-1.66, 11.65, 13.63], [-1.66, 11.65, 15.98], [3.33, 3.33, 15.98], [3.33, 3.33, 18.34], [-1.66, 11.65, 18.34], [-1.66, 11.65, 20.69], [3.33, 3.33, 20.69], [3.33, 3.33, 23.04], [-1.66, 11.65, 23.04], [-1.67, 11.59, 25.42], [-3.31, 9.9, 25.5], [-3.61, 10.06, 27.79], [-1.64, 11.46, 27.85], [4.99, 8.32, 6.61], [3.33, 6.65, 6.61], [3.32, 6.65, 8.94], [4.99, 8.32, 8.95], [4.99, 8.32, 11.28], [3.33, 6.65, 11.28], [3.33, 6.65, 13.63], [4.99, 8.32, 13.63], [4.99, 8.32, 15.98], [3.33, 6.65, 15.98], [3.33, 6.65, 18.34], [4.99, 8.32, 18.34], [4.99, 8.32, 20.69], [3.33, 6.65, 20.69], [3.33, 6.65, 23.04], [4.99, 8.32, 23.04], [-1.69, 1.64, 25.31], [3.4, 6.68, 25.49], [3.22, 6.41, 27.77], [5.21, 8.48, 28.73], [-4.91, 5.01, 54.12], [1.75, 5.0, 54.12], [-1.58, 10.85, 53.26], [2.55, 8.33, 53.26], [-1.58, 5.81, 53.26], [0.94, 1.68, 53.26], [-4.9, 5.0, 50.71], [1.75, 5.0, 50.71], [-0.12, 8.33, 50.83], [-3.03, 8.34, 50.83], [-1.58, 3.14, 50.83], [5.08, 6.87, 50.83], [-1.54, 6.11, 48.22], [0.65, 1.63, 48.22], [-1.61, 10.56, 48.22], [2.85, 8.37, 48.22], [-4.91, 5.0, 47.29], [1.75, 5.0, 47.3], [-1.58, 1.68, 45.5], [-1.57, 8.33, 45.49], [1.71, 7.23, 44.57], [-0.47, 11.7, 44.57], [1.79, 2.78, 44.57], [-2.68, 4.96, 44.57], [-1.58, 1.67, 42.02], [-1.58, 8.33, 42.02], [3.22, 5.02, 42.02], [0.28, 4.99, 42.02], [-4.92, 6.47, 42.02], [1.76, 10.19, 42.02], [1.79, 2.78, 39.47], [-2.68, 4.96, 39.47], [1.72, 7.23, 39.47], [-0.48, 11.7, 39.47], [-1.58, 1.67, 38.54], [-1.58, 8.33, 38.55], [-4.9, 5.0, 36.75], [1.75, 5.0, 36.74], [-1.62, 10.56, 35.82], [2.85, 8.37, 35.82], [-1.54, 6.11, 35.82], [0.65, 1.63, 35.82], [-4.92, 5.01, 33.3], [1.74, 5.01, 33.41], [-0.11, 8.35, 33.27], [-3.03, 8.28, 33.25], [-1.61, 3.17, 33.26], [5.12, 6.89, 33.26], [-1.52, 6.15, 30.54], [0.59, 1.75, 30.54], [-1.59, 10.39, 30.55], [3.0, 8.31, 30.53], [1.72, 11.69, 29.92], [1.9, 5.0, 30.15]], "largest_force_eV_per_A": 0.069}, "notes_on_the_results": {"warnings": ["The slab of CdO carries a field, by which its levels are put 0.19 eV lower at the interface than in its middle. The values are less sure for that.", "r²SCAN all but closes CdO's gap, so its edges are less sure.", "In r²SCAN's narrower gaps the two crystals' bands overlap, so charge that passes between them may make the offsets too small."]}, "run_times": ["structure search with the learned potential PET-MAD and D3 (214 atoms): 303 s on 16 vCPUs (AMD EPYC).", "r²SCAN+rVV10 potentials and edges of a bulk crystal in our DFT code, 2 runs (2 to 18 atoms): 6 to 13 s each on 16 vCPUs (AMD EPYC).", "HSE06 band edges of a bulk crystal in our DFT code, 2 runs (2 to 18 atoms): 5 to 25 s each on 16 vCPUs (AMD EPYC).", "r²SCAN+rVV10 relaxation of a slab in our DFT code, 3 runs (54 to 214 atoms): 85 to 1,342 s each on 16 vCPUs (Intel Xeon).", "r²SCAN+rVV10 single point of a slab in our DFT code, 3 runs (54 to 214 atoms): 24 to 522 s each on 16 vCPUs (Intel Xeon)."]}